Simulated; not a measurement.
{"series": "On oxides, MoF₆ hands one F to a metal atom, while the rest of it bonds to an O atom", "what_changes": "the surface", "about": "These values are gathered from the members' own records, and the series may have further members that aren't given here. A pair of members is compared in the methods that have both. The methods disagree on it if two put it in opposite orders, each by more than any stated margin, and it's otherwise too close to tell if one is within that margin. Signs are counted likewise. A percentage is null where the mean size is within the margin. Agreement between methods doesn't show that they're right.", "quantities": [{"quantity": "the barrier from the lowest earlier minimum on the surface to the saddle, in eV", "methods_and_checks": ["A model of a step in thermal atomic layer etching. Materials and reagents are varied systematically, so this pair needn't be a known or workable etch. A star marks what is bound to the surface. Each gas is the one written molecule, though some would condense or form dimers, as those of Al and Ga do strongly. Plane-wave PAW DFT on slabs in the DFT code, with no zero-point terms. A learned potential proposed the structures, r²SCAN+rVV10 converged them, and any other method is a single point on those. This sort of step hasn't been checked against measurements on surfaces. RPBE has no dispersion term, so can put a state that dispersion binds, as it does a large adsorbed molecule, far too high. The methods' agreement is therefore also counted without it. A search with twice the effort and another seed led DFT to a highest saddle or a product over 0.1 eV lower in 8 of 28 repeated cases (by up to 1.19 eV), and to another sort of outcome in 3. On bare oxides alone, it found a lower one in 4 of 7. Products in which the halogen has also taken the site of one of the surface's O weren't sought, so the series leave out the few that turned up. "], "members": [{"member": "bare MgO(100)", "note": "O* + MoF₆ → O–MoF₅* + F*. Mo goes to a bridging O that isn't bonded to that Mg atom. A learned potential found a saddle 0.6 eV lower, which doesn't lead to the named product. The Mo–O bond is already made at the path's start, and its forming may have a barrier. The gap all but closes on the way. Its own record lists a doubt.", "r²SCAN+rVV10": 1.62, "HSE06-D3(BJ)": 1.63, "rev-vdW-DF2": 1.39, "RPBE": 1.14}, {"member": "bare amorphous Al₂O₃", "note": "O* + MoF₆ → O–MoF₅* + F*. Mo goes to a bridging O of the same Al atom. The Mo–O bond is already made at the path's start, and its forming may have a barrier. Its own record lists a doubt.", "r²SCAN+rVV10": 0.16, "HSE06-D3(BJ)": 0.13, "rev-vdW-DF2": 0.09, "RPBE": 0.01}, {"member": "bare amorphous HfO₂", "note": "O* + MoF₆ → O–MoF₅* + F*. Mo goes to a bridging O that isn't bonded to that Hf atom. Another pose relaxed to a reacted state, so there may be an easier way. The Mo–O bond is already made at the path's start, and its forming may have a barrier. Its path's highest saddle is another motion's."}, {"member": "bare anatase TiO₂(101)", "note": "O* + MoF₆ → O–MoF₅* + F*. Mo goes to a bridging O of the same Ti atom. Another pose relaxed to a reacted state, so there may be an easier way. Its own record lists a doubt.", "r²SCAN+rVV10": 0.27, "HSE06-D3(BJ)": 0.23, "rev-vdW-DF2": 0.32, "RPBE": 0.34}, {"member": "bare bixbyite In₂O₃(111)", "note": "No reliable value was found."}, {"member": "bare bixbyite Y₂O₃(111)", "note": "O* + MoF₆ → O–MoF₅* + F*. Mo goes to a bridging O of the same Y atom. The Mo–O bond is already made at the path's start, and its forming may have a barrier. The gap all but closes on the way. Its own record lists a doubt. It counts from the gas bound at another site.", "r²SCAN+rVV10": 0.62, "HSE06-D3(BJ)": 0.59, "rev-vdW-DF2": 0.67, "RPBE": 0.8}, {"member": "bare monoclinic HfO₂(-111)", "note": "O* + MoF₆ → O–MoF₅* + F*. Mo goes to a bridging O of the same Hf atom. The Mo–O bond is already made at the path's start, and its forming may have a barrier. Its own record lists a doubt.", "r²SCAN+rVV10": 0.18, "HSE06-D3(BJ)": 0.19, "rev-vdW-DF2": 0.17, "RPBE": 0.22, "ωB97M-V": 0.17}, {"member": "bare rutile SnO₂(110)", "note": "O* + MoF₆ → O–MoF₅* + F*. Mo goes to a bridging O that isn't bonded to that Sn atom. The Mo–O bond is already made at the path's start, and its forming may have a barrier. Its path's highest saddle is another motion's."}, {"member": "bare rutile TiO₂(110)", "note": "O* + MoF₆ → O–MoF₅* + F*. Mo goes to a bridging O that isn't bonded to that Ti atom. Another pose relaxed to a reacted state, so there may be an easier way. The gap all but closes on the way. Its own record lists a doubt.", "r²SCAN+rVV10": 0.43, "HSE06-D3(BJ)": 0.39, "rev-vdW-DF2": 0.47, "RPBE": 0.41}, {"member": "bare wurtzite ZnO(10-10)", "note": "O* + MoF₆ → O–MoF₅* + F*. Mo goes to a bridging O that isn't bonded to that Zn atom. The Mo–O bond is already made at the path's start, and its forming may have a barrier. Its own record lists a doubt. Its saddle is very loose, or another motion's.", "r²SCAN+rVV10": 0.36, "HSE06-D3(BJ)": 0.34, "rev-vdW-DF2": 0.24, "RPBE": 0.06}, {"member": "bare α-Al₂O₃(0001)", "note": "O* + MoF₆ → O–MoF₅* + F*. Mo goes to a bridging O that isn't bonded to that Al atom. Other bonds have also changed by the path's end. Another bond has changed by its saddle, so its barrier may be partly another reaction's. Its own record lists a doubt.", "r²SCAN+rVV10": 0.07, "HSE06-D3(BJ)": 0.02, "rev-vdW-DF2": 0.0, "RPBE": -0.19, "ωB97M-V": 0.02}, {"member": "bare α-MoO₃(010)", "note": "O* + MoF₆ → O–MoF₅* + F*. Mo goes to a terminal O of the same Mo atom. No path was converged up to one of its minima, so a higher saddle may lie there. HSE06-D3(BJ) is less sure here. Its own record lists a doubt.", "r²SCAN+rVV10": 1.0, "HSE06-D3(BJ)": 1.17, "rev-vdW-DF2": 1.08, "RPBE": 1.5, "ωB97M-V": 1.21}, {"member": "bare β-Ga₂O₃(010)", "note": "O* + MoF₆ → O–MoF₅* + F*. Mo goes to a bridging O of the same Ga atom. The Mo–O bond is already made at the path's start, and its forming may have a barrier. Other bonds have also changed by the path's end. Another bond has changed by its saddle, so its barrier may be partly another reaction's. It's on the prepared surface, which can rebuild to a lower form. Its own record lists a doubt.", "r²SCAN+rVV10": 0.34, "HSE06-D3(BJ)": 0.4, "rev-vdW-DF2": 0.3, "RPBE": 0.43}], "agreement": {"margin": 0.03, "all methods but RPBE": {"on_each_member's_sign": {"agree": 9, "disagree": 0, "too_close_to_tell": 1}, "on_each_pair's_order": {"agree": 40, "disagree": 1, "too_close_to_tell": 4}}, "all methods": {"on_each_member's_sign": {"agree": 8, "disagree": 1, "too_close_to_tell": 1}, "on_each_pair's_order": {"agree": 38, "disagree": 3, "too_close_to_tell": 4}}, "HSE06-D3(BJ) against r²SCAN+rVV10": {"on_each_member's_sign": {"agree": 9, "disagree": 0, "too_close_to_tell": 1}, "on_each_pair's_order": {"agree": 42, "disagree": 0, "too_close_to_tell": 3}, "mean_difference": 0.004, "mean_absolute_difference_as_percent_of_the_mean_size": 9.1, "mean_absolute_difference_in_changes_between_members_as_percent_of_their_mean_size": 13.6}, "rev-vdW-DF2 against r²SCAN+rVV10": {"on_each_member's_sign": {"agree": 9, "disagree": 0, "too_close_to_tell": 1}, "on_each_pair's_order": {"agree": 41, "disagree": 1, "too_close_to_tell": 3}, "mean_difference": -0.032, "mean_absolute_difference_as_percent_of_the_mean_size": 15.0, "mean_absolute_difference_in_changes_between_members_as_percent_of_their_mean_size": 21.9}, "ωB97M-V against r²SCAN+rVV10": {"on_each_member's_sign": {"agree": 2, "disagree": 0, "too_close_to_tell": 1}, "on_each_pair's_order": {"agree": 3, "disagree": 0}, "mean_difference": 0.05, "mean_absolute_difference_as_percent_of_the_mean_size": 21.6, "mean_absolute_difference_in_changes_between_members_as_percent_of_their_mean_size": 28.0}, "RPBE against r²SCAN+rVV10": {"on_each_member's_sign": {"agree": 8, "disagree": 1, "too_close_to_tell": 1}, "on_each_pair's_order": {"agree": 39, "disagree": 3, "too_close_to_tell": 3}, "mean_difference": -0.033, "mean_absolute_difference_as_percent_of_the_mean_size": 41.4, "mean_absolute_difference_in_changes_between_members_as_percent_of_their_mean_size": 65.0}}}, {"quantity": "the largest rise on the whole way from the reactants to the products, any desorption included, in eV", "methods_and_checks": ["A model of a step in thermal atomic layer etching. Materials and reagents are varied systematically, so this pair needn't be a known or workable etch. A star marks what is bound to the surface. Each gas is the one written molecule, though some would condense or form dimers, as those of Al and Ga do strongly. Plane-wave PAW DFT on slabs in the DFT code, with no zero-point terms. A learned potential proposed the structures, r²SCAN+rVV10 converged them, and any other method is a single point on those. This sort of step hasn't been checked against measurements on surfaces. RPBE has no dispersion term, so can put a state that dispersion binds, as it does a large adsorbed molecule, far too high. The methods' agreement is therefore also counted without it. A search with twice the effort and another seed led DFT to a highest saddle or a product over 0.1 eV lower in 8 of 28 repeated cases (by up to 1.19 eV), and to another sort of outcome in 3. On bare oxides alone, it found a lower one in 4 of 7. Products in which the halogen has also taken the site of one of the surface's O weren't sought, so the series leave out the few that turned up. "], "members": [{"member": "bare MgO(100)", "note": "O* + MoF₆ → O–MoF₅* + F*. Mo goes to a bridging O that isn't bonded to that Mg atom. A learned potential found a saddle 0.6 eV lower, which doesn't lead to the named product. The Mo–O bond is already made at the path's start, and its forming may have a barrier. The gap all but closes on the way. Its own record lists a doubt.", "r²SCAN+rVV10": 1.62, "HSE06-D3(BJ)": 1.63, "rev-vdW-DF2": 1.39, "RPBE": 1.14}, {"member": "bare amorphous Al₂O₃", "note": "O* + MoF₆ → O–MoF₅* + F*. Mo goes to a bridging O of the same Al atom. The Mo–O bond is already made at the path's start, and its forming may have a barrier. Its own record lists a doubt.", "r²SCAN+rVV10": 0.16, "HSE06-D3(BJ)": 0.13, "rev-vdW-DF2": 0.09, "RPBE": 0.01}, {"member": "bare amorphous HfO₂", "note": "O* + MoF₆ → O–MoF₅* + F*. Mo goes to a bridging O that isn't bonded to that Hf atom. Another pose relaxed to a reacted state, so there may be an easier way. The Mo–O bond is already made at the path's start, and its forming may have a barrier. Its path's highest saddle is another motion's."}, {"member": "bare anatase TiO₂(101)", "note": "O* + MoF₆ → O–MoF₅* + F*. Mo goes to a bridging O of the same Ti atom. Another pose relaxed to a reacted state, so there may be an easier way. Its own record lists a doubt.", "r²SCAN+rVV10": 0.27, "HSE06-D3(BJ)": 0.23, "rev-vdW-DF2": 0.32, "RPBE": 0.64}, {"member": "bare bixbyite In₂O₃(111)", "note": "No reliable value was found."}, {"member": "bare bixbyite Y₂O₃(111)", "note": "O* + MoF₆ → O–MoF₅* + F*. Mo goes to a bridging O of the same Y atom. The Mo–O bond is already made at the path's start, and its forming may have a barrier. The gap all but closes on the way. Its own record lists a doubt. It counts from the gas bound at another site.", "r²SCAN+rVV10": 0.62, "HSE06-D3(BJ)": 0.59, "rev-vdW-DF2": 0.67, "RPBE": 0.8}, {"member": "bare monoclinic HfO₂(-111)", "note": "O* + MoF₆ → O–MoF₅* + F*. Mo goes to a bridging O of the same Hf atom. The Mo–O bond is already made at the path's start, and its forming may have a barrier. Its own record lists a doubt.", "r²SCAN+rVV10": 0.18, "HSE06-D3(BJ)": 0.19, "rev-vdW-DF2": 0.17, "RPBE": 0.22, "ωB97M-V": 0.17}, {"member": "bare rutile SnO₂(110)", "note": "O* + MoF₆ → O–MoF₅* + F*. Mo goes to a bridging O that isn't bonded to that Sn atom. The Mo–O bond is already made at the path's start, and its forming may have a barrier. Its path's highest saddle is another motion's."}, {"member": "bare rutile TiO₂(110)", "note": "O* + MoF₆ → O–MoF₅* + F*. Mo goes to a bridging O that isn't bonded to that Ti atom. Another pose relaxed to a reacted state, so there may be an easier way. The gap all but closes on the way. Its own record lists a doubt.", "r²SCAN+rVV10": 0.43, "HSE06-D3(BJ)": 0.39, "rev-vdW-DF2": 0.47, "RPBE": 0.75}, {"member": "bare wurtzite ZnO(10-10)", "note": "O* + MoF₆ → O–MoF₅* + F*. Mo goes to a bridging O that isn't bonded to that Zn atom. The Mo–O bond is already made at the path's start, and its forming may have a barrier. Its own record lists a doubt. Its saddle is very loose, or another motion's.", "r²SCAN+rVV10": 0.36, "HSE06-D3(BJ)": 0.34, "rev-vdW-DF2": 0.24, "RPBE": 0.06}, {"member": "bare α-Al₂O₃(0001)", "note": "O* + MoF₆ → O–MoF₅* + F*. Mo goes to a bridging O that isn't bonded to that Al atom. Other bonds have also changed by the path's end. Another bond has changed by its saddle, so its barrier may be partly another reaction's. Its own record lists a doubt.", "r²SCAN+rVV10": 0.07, "HSE06-D3(BJ)": 0.02, "rev-vdW-DF2": 0.0, "RPBE": 0.0, "ωB97M-V": 0.02}, {"member": "bare α-MoO₃(010)", "note": "O* + MoF₆ → O–MoF₅* + F*. Mo goes to a terminal O of the same Mo atom. No path was converged up to one of its minima, so a higher saddle may lie there. HSE06-D3(BJ) is less sure here. Its own record lists a doubt.", "r²SCAN+rVV10": 1.0, "HSE06-D3(BJ)": 1.17, "rev-vdW-DF2": 1.08, "RPBE": 1.87, "ωB97M-V": 1.21}, {"member": "bare β-Ga₂O₃(010)", "note": "O* + MoF₆ → O–MoF₅* + F*. Mo goes to a bridging O of the same Ga atom. The Mo–O bond is already made at the path's start, and its forming may have a barrier. Other bonds have also changed by the path's end. Another bond has changed by its saddle, so its barrier may be partly another reaction's. It's on the prepared surface, which can rebuild to a lower form. Its own record lists a doubt.", "r²SCAN+rVV10": 0.34, "HSE06-D3(BJ)": 0.4, "rev-vdW-DF2": 0.3, "RPBE": 0.43}], "agreement": {"margin": 0.03, "all methods but RPBE": {"on_each_member's_sign": {"agree": 9, "disagree": 0, "too_close_to_tell": 1}, "on_each_pair's_order": {"agree": 40, "disagree": 1, "too_close_to_tell": 4}}, "all methods": {"on_each_member's_sign": {"agree": 8, "disagree": 0, "too_close_to_tell": 2}, "on_each_pair's_order": {"agree": 37, "disagree": 4, "too_close_to_tell": 4}}, "HSE06-D3(BJ) against r²SCAN+rVV10": {"on_each_member's_sign": {"agree": 9, "disagree": 0, "too_close_to_tell": 1}, "on_each_pair's_order": {"agree": 42, "disagree": 0, "too_close_to_tell": 3}, "mean_difference": 0.004, "mean_absolute_difference_as_percent_of_the_mean_size": 9.1, "mean_absolute_difference_in_changes_between_members_as_percent_of_their_mean_size": 13.6}, "rev-vdW-DF2 against r²SCAN+rVV10": {"on_each_member's_sign": {"agree": 9, "disagree": 0, "too_close_to_tell": 1}, "on_each_pair's_order": {"agree": 41, "disagree": 1, "too_close_to_tell": 3}, "mean_difference": -0.032, "mean_absolute_difference_as_percent_of_the_mean_size": 15.0, "mean_absolute_difference_in_changes_between_members_as_percent_of_their_mean_size": 21.9}, "ωB97M-V against r²SCAN+rVV10": {"on_each_member's_sign": {"agree": 2, "disagree": 0, "too_close_to_tell": 1}, "on_each_pair's_order": {"agree": 3, "disagree": 0}, "mean_difference": 0.05, "mean_absolute_difference_as_percent_of_the_mean_size": 21.6, "mean_absolute_difference_in_changes_between_members_as_percent_of_their_mean_size": 28.0}, "RPBE against r²SCAN+rVV10": {"on_each_member's_sign": {"agree": 8, "disagree": 0, "too_close_to_tell": 2}, "on_each_pair's_order": {"agree": 38, "disagree": 4, "too_close_to_tell": 3}, "mean_difference": 0.087, "mean_absolute_difference_as_percent_of_the_mean_size": 56.8, "mean_absolute_difference_in_changes_between_members_as_percent_of_their_mean_size": 88.7}}}, {"quantity": "the saddle's energy from the gas, in eV", "methods_and_checks": ["A model of a step in thermal atomic layer etching. Materials and reagents are varied systematically, so this pair needn't be a known or workable etch. A star marks what is bound to the surface. Each gas is the one written molecule, though some would condense or form dimers, as those of Al and Ga do strongly. Plane-wave PAW DFT on slabs in the DFT code, with no zero-point terms. A learned potential proposed the structures, r²SCAN+rVV10 converged them, and any other method is a single point on those. This sort of step hasn't been checked against measurements on surfaces. RPBE has no dispersion term, so can put a state that dispersion binds, as it does a large adsorbed molecule, far too high. The methods' agreement is therefore also counted without it. A search with twice the effort and another seed led DFT to a highest saddle or a product over 0.1 eV lower in 8 of 28 repeated cases (by up to 1.19 eV), and to another sort of outcome in 3. On bare oxides alone, it found a lower one in 4 of 7. Products in which the halogen has also taken the site of one of the surface's O weren't sought, so the series leave out the few that turned up. "], "members": [{"member": "bare MgO(100)", "note": "O* + MoF₆ → O–MoF₅* + F*. Mo goes to a bridging O that isn't bonded to that Mg atom. A learned potential found a saddle 0.6 eV lower, which doesn't lead to the named product. The Mo–O bond is already made at the path's start, and its forming may have a barrier. The gap all but closes on the way. Its own record lists a doubt.", "r²SCAN+rVV10": -0.77, "HSE06-D3(BJ)": -0.72, "rev-vdW-DF2": -0.48, "RPBE": 0.42}, {"member": "bare amorphous Al₂O₃", "note": "O* + MoF₆ → O–MoF₅* + F*. Mo goes to a bridging O of the same Al atom. The Mo–O bond is already made at the path's start, and its forming may have a barrier. Its own record lists a doubt.", "r²SCAN+rVV10": -2.47, "HSE06-D3(BJ)": -2.39, "rev-vdW-DF2": -2.07, "RPBE": -1.24}, {"member": "bare amorphous HfO₂", "note": "O* + MoF₆ → O–MoF₅* + F*. Mo goes to a bridging O that isn't bonded to that Hf atom. Another pose relaxed to a reacted state, so there may be an easier way. The Mo–O bond is already made at the path's start, and its forming may have a barrier. Its path's highest saddle is another motion's."}, {"member": "bare anatase TiO₂(101)", "note": "O* + MoF₆ → O–MoF₅* + F*. Mo goes to a bridging O of the same Ti atom. Another pose relaxed to a reacted state, so there may be an easier way. Its own record lists a doubt.", "r²SCAN+rVV10": -0.32, "HSE06-D3(BJ)": -0.37, "rev-vdW-DF2": -0.07, "RPBE": 0.64}, {"member": "bare bixbyite In₂O₃(111)", "note": "No reliable value was found."}, {"member": "bare bixbyite Y₂O₃(111)", "note": "O* + MoF₆ → O–MoF₅* + F*. Mo goes to a bridging O of the same Y atom. The Mo–O bond is already made at the path's start, and its forming may have a barrier. The gap all but closes on the way. Its own record lists a doubt.", "r²SCAN+rVV10": -2.7, "HSE06-D3(BJ)": -2.72, "rev-vdW-DF2": -2.17, "RPBE": -1.0}, {"member": "bare monoclinic HfO₂(-111)", "note": "O* + MoF₆ → O–MoF₅* + F*. Mo goes to a bridging O of the same Hf atom. The Mo–O bond is already made at the path's start, and its forming may have a barrier. Its own record lists a doubt.", "r²SCAN+rVV10": -2.65, "HSE06-D3(BJ)": -2.58, "rev-vdW-DF2": -2.05, "RPBE": -0.72, "ωB97M-V": -2.72}, {"member": "bare rutile SnO₂(110)", "note": "O* + MoF₆ → O–MoF₅* + F*. Mo goes to a bridging O that isn't bonded to that Sn atom. The Mo–O bond is already made at the path's start, and its forming may have a barrier. Its path's highest saddle is another motion's."}, {"member": "bare rutile TiO₂(110)", "note": "O* + MoF₆ → O–MoF₅* + F*. Mo goes to a bridging O that isn't bonded to that Ti atom. Another pose relaxed to a reacted state, so there may be an easier way. The gap all but closes on the way. Its own record lists a doubt.", "r²SCAN+rVV10": -0.4, "HSE06-D3(BJ)": -0.43, "rev-vdW-DF2": -0.11, "RPBE": 0.75}, {"member": "bare wurtzite ZnO(10-10)", "note": "O* + MoF₆ → O–MoF₅* + F*. Mo goes to a bridging O that isn't bonded to that Zn atom. The Mo–O bond is already made at the path's start, and its forming may have a barrier. Its own record lists a doubt. Its saddle is very loose, or another motion's.", "r²SCAN+rVV10": -2.02, "HSE06-D3(BJ)": -1.87, "rev-vdW-DF2": -1.51, "RPBE": -0.59}, {"member": "bare α-Al₂O₃(0001)", "note": "O* + MoF₆ → O–MoF₅* + F*. Mo goes to a bridging O that isn't bonded to that Al atom. Other bonds have also changed by the path's end. Another bond has changed by its saddle, so its barrier may be partly another reaction's. Its own record lists a doubt.", "r²SCAN+rVV10": -2.31, "HSE06-D3(BJ)": -2.19, "rev-vdW-DF2": -2.05, "RPBE": -1.34, "ωB97M-V": -2.27}, {"member": "bare α-MoO₃(010)", "note": "O* + MoF₆ → O–MoF₅* + F*. Mo goes to a terminal O of the same Mo atom. No path was converged up to one of its minima, so a higher saddle may lie there. HSE06-D3(BJ) is less sure here. Its own record lists a doubt.", "r²SCAN+rVV10": 0.59, "HSE06-D3(BJ)": 0.8, "rev-vdW-DF2": 0.85, "RPBE": 1.87, "ωB97M-V": 0.84}, {"member": "bare β-Ga₂O₃(010)", "note": "O* + MoF₆ → O–MoF₅* + F*. Mo goes to a bridging O of the same Ga atom. The Mo–O bond is already made at the path's start, and its forming may have a barrier. Other bonds have also changed by the path's end. Another bond has changed by its saddle, so its barrier may be partly another reaction's. It's on the prepared surface, which can rebuild to a lower form. Its own record lists a doubt.", "r²SCAN+rVV10": -2.76, "HSE06-D3(BJ)": -2.56, "rev-vdW-DF2": -2.02, "RPBE": -0.7}], "agreement": {"margin": 0.03, "all methods but RPBE": {"on_each_member's_sign": {"agree": 10, "disagree": 0}, "on_each_pair's_order": {"agree": 38, "disagree": 2, "too_close_to_tell": 5}}, "all methods": {"on_each_member's_sign": {"agree": 7, "disagree": 3}, "on_each_pair's_order": {"agree": 35, "disagree": 9, "too_close_to_tell": 1}}, "HSE06-D3(BJ) against r²SCAN+rVV10": {"on_each_member's_sign": {"agree": 10, "disagree": 0}, "on_each_pair's_order": {"agree": 43, "disagree": 1, "too_close_to_tell": 1}, "mean_difference": 0.078, "mean_absolute_difference_as_percent_of_the_mean_size": 5.8, "mean_absolute_difference_in_changes_between_members_as_percent_of_their_mean_size": 7.9}, "rev-vdW-DF2 against r²SCAN+rVV10": {"on_each_member's_sign": {"agree": 10, "disagree": 0}, "on_each_pair's_order": {"agree": 38, "disagree": 2, "too_close_to_tell": 5}, "mean_difference": 0.413, "mean_absolute_difference_as_percent_of_the_mean_size": 24.3, "mean_absolute_difference_in_changes_between_members_as_percent_of_their_mean_size": 14.0}, "ωB97M-V against r²SCAN+rVV10": {"on_each_member's_sign": {"agree": 3, "disagree": 0}, "on_each_pair's_order": {"agree": 3, "disagree": 0}, "mean_difference": 0.0733, "mean_absolute_difference_as_percent_of_the_mean_size": 6.5, "mean_absolute_difference_in_changes_between_members_as_percent_of_their_mean_size": 9.9}, "RPBE against r²SCAN+rVV10": {"on_each_member's_sign": {"agree": 7, "disagree": 3}, "on_each_pair's_order": {"agree": 35, "disagree": 9, "too_close_to_tell": 1}, "mean_difference": 1.39, "mean_absolute_difference_as_percent_of_the_mean_size": 81.8, "mean_absolute_difference_in_changes_between_members_as_percent_of_their_mean_size": 31.7}}}, {"quantity": "the adsorption energy, in eV", "methods_and_checks": ["A model of a step in thermal atomic layer etching. Materials and reagents are varied systematically, so this pair needn't be a known or workable etch. A star marks what is bound to the surface. Each gas is the one written molecule, though some would condense or form dimers, as those of Al and Ga do strongly. Plane-wave PAW DFT on slabs in the DFT code, with no zero-point terms. A learned potential proposed the structures, r²SCAN+rVV10 converged them, and any other method is a single point on those. This sort of step hasn't been checked against measurements on surfaces. RPBE has no dispersion term, so can put a state that dispersion binds, as it does a large adsorbed molecule, far too high. The methods' agreement is therefore also counted without it. A search with twice the effort and another seed led DFT to a highest saddle or a product over 0.1 eV lower in 8 of 28 repeated cases (by up to 1.19 eV), and to another sort of outcome in 3. On bare oxides alone, it found a lower one in 4 of 7. Products in which the halogen has also taken the site of one of the surface's O weren't sought, so the series leave out the few that turned up. "], "members": [{"member": "bare MgO(100)", "note": "O* + MoF₆ → O–MoF₅* + F*. The gas is bound as an adduct, by its Mo to the surface's O. The gap all but closes on the way. Its own record lists a doubt.", "r²SCAN+rVV10": -2.39, "HSE06-D3(BJ)": -2.36, "rev-vdW-DF2": -1.87, "RPBE": -0.73}, {"member": "bare amorphous Al₂O₃", "note": "O* + MoF₆ → O–MoF₅* + F*. The gas is bound as an adduct, by its Mo to the surface's O. A ligand has all but passed to the surface. Its own record lists a doubt.", "r²SCAN+rVV10": -2.63, "HSE06-D3(BJ)": -2.52, "rev-vdW-DF2": -2.16, "RPBE": -1.25}, {"member": "bare amorphous HfO₂", "note": "O* + MoF₆ → O–MoF₅* + F*. The gas is bound as an adduct, by its Mo to the surface's O. A ligand has all but passed to the surface. Its own record lists a doubt.", "r²SCAN+rVV10": -2.96, "HSE06-D3(BJ)": -2.9, "rev-vdW-DF2": -2.38, "RPBE": -1.25, "ωB97M-V": -2.98}, {"member": "bare anatase TiO₂(101)", "note": "O* + MoF₆ → O–MoF₅* + F*. Its own record lists a doubt.", "r²SCAN+rVV10": -0.6, "HSE06-D3(BJ)": -0.6, "rev-vdW-DF2": -0.39, "RPBE": 0.3}, {"member": "bare bixbyite In₂O₃(111)", "note": "O* + MoF₆ → O–MoF₅* + F*. The gas is bound as an adduct, by its Mo to the surface's O. The ligand lands beside the reacting atom.", "r²SCAN+rVV10": -2.13, "HSE06-D3(BJ)": -2.09, "rev-vdW-DF2": -1.43, "RPBE": -0.31}, {"member": "bare bixbyite Y₂O₃(111)", "note": "O* + MoF₆ → O–MoF₅* + F*. The gas is bound as an adduct, by its Mo to the surface's O. The gap all but closes on the way. Its own record lists a doubt.", "r²SCAN+rVV10": -3.32, "HSE06-D3(BJ)": -3.3, "rev-vdW-DF2": -2.83, "RPBE": -1.8}, {"member": "bare monoclinic HfO₂(-111)", "note": "O* + MoF₆ → O–MoF₅* + F*. The gas is bound as an adduct, by its Mo to the surface's O. A ligand has all but passed to the surface. Its own record lists a doubt.", "r²SCAN+rVV10": -2.83, "HSE06-D3(BJ)": -2.78, "rev-vdW-DF2": -2.22, "RPBE": -0.94, "ωB97M-V": -2.9}, {"member": "bare rutile SnO₂(110)", "note": "O* + MoF₆ → O–MoF₅* + F*. The gas is bound as an adduct, by its Mo to the surface's O. A ligand has all but passed to the surface. Its own record lists a doubt.", "r²SCAN+rVV10": -1.74, "HSE06-D3(BJ)": -1.58, "rev-vdW-DF2": -1.14, "RPBE": 0.01, "ωB97M-V": -1.74}, {"member": "bare rutile TiO₂(110)", "note": "O* + MoF₆ → O–MoF₅* + F*. The gap all but closes on the way. Its own record lists a doubt.", "r²SCAN+rVV10": -0.83, "HSE06-D3(BJ)": -0.82, "rev-vdW-DF2": -0.57, "RPBE": 0.34}, {"member": "bare wurtzite ZnO(10-10)", "note": "O* + MoF₆ → O–MoF₅* + F*. The gas is bound as an adduct, by its Mo to the surface's O. Its own record lists a doubt.", "r²SCAN+rVV10": -2.39, "HSE06-D3(BJ)": -2.22, "rev-vdW-DF2": -1.76, "RPBE": -0.65}, {"member": "bare α-Al₂O₃(0001)", "note": "O* + MoF₆ → O–MoF₅* + F*. The gas is bound as an adduct, by its Mo to the surface's O. A ligand has all but passed to the surface. Its own record lists a doubt.", "r²SCAN+rVV10": -2.39, "HSE06-D3(BJ)": -2.2, "rev-vdW-DF2": -2.04, "RPBE": -1.14, "ωB97M-V": -2.29}, {"member": "bare α-MoO₃(010)", "note": "O* + MoF₆ → O–MoF₅* + F*. HSE06-D3(BJ) is less sure here. Its own record lists a doubt.", "r²SCAN+rVV10": -0.4, "HSE06-D3(BJ)": -0.37, "rev-vdW-DF2": -0.23, "RPBE": 0.36, "ωB97M-V": -0.37}, {"member": "bare β-Ga₂O₃(010)", "note": "O* + MoF₆ → O–MoF₅* + F*. The gas is bound as an adduct, by its Mo to the surface's O. It has pulled an O from its site. It's on the prepared surface, which can rebuild to a lower form. Its own record lists a doubt.", "r²SCAN+rVV10": -3.11, "HSE06-D3(BJ)": -2.97, "rev-vdW-DF2": -2.33, "RPBE": -1.12}], "agreement": {"margin": 0.03, "all methods but RPBE": {"on_each_member's_sign": {"agree": 13, "disagree": 0}, "on_each_pair's_order": {"agree": 74, "disagree": 2, "too_close_to_tell": 2}}, "all methods": {"on_each_member's_sign": {"agree": 9, "disagree": 3, "too_close_to_tell": 1}, "on_each_pair's_order": {"agree": 67, "disagree": 6, "too_close_to_tell": 5}}, "HSE06-D3(BJ) against r²SCAN+rVV10": {"on_each_member's_sign": {"agree": 13, "disagree": 0}, "on_each_pair's_order": {"agree": 75, "disagree": 0, "too_close_to_tell": 3}, "mean_difference": 0.0777, "mean_absolute_difference_as_percent_of_the_mean_size": 3.6, "mean_absolute_difference_in_changes_between_members_as_percent_of_their_mean_size": 7.0}, "rev-vdW-DF2 against r²SCAN+rVV10": {"on_each_member's_sign": {"agree": 13, "disagree": 0}, "on_each_pair's_order": {"agree": 74, "disagree": 1, "too_close_to_tell": 3}, "mean_difference": 0.49, "mean_absolute_difference_as_percent_of_the_mean_size": 23.0, "mean_absolute_difference_in_changes_between_members_as_percent_of_their_mean_size": 20.3}, "ωB97M-V against r²SCAN+rVV10": {"on_each_member's_sign": {"agree": 5, "disagree": 0}, "on_each_pair's_order": {"agree": 10, "disagree": 0}, "mean_difference": 0.008, "mean_absolute_difference_as_percent_of_the_mean_size": 2.1, "mean_absolute_difference_in_changes_between_members_as_percent_of_their_mean_size": 6.3}, "RPBE against r²SCAN+rVV10": {"on_each_member's_sign": {"agree": 9, "disagree": 3, "too_close_to_tell": 1}, "on_each_pair's_order": {"agree": 67, "disagree": 5, "too_close_to_tell": 6}, "mean_difference": 1.5, "mean_absolute_difference_as_percent_of_the_mean_size": 70.5, "mean_absolute_difference_in_changes_between_members_as_percent_of_their_mean_size": 40.5}}}, {"quantity": "the reaction energy, in eV", "methods_and_checks": ["A model of a step in thermal atomic layer etching. Materials and reagents are varied systematically, so this pair needn't be a known or workable etch. A star marks what is bound to the surface. Each gas is the one written molecule, though some would condense or form dimers, as those of Al and Ga do strongly. Plane-wave PAW DFT on slabs in the DFT code, with no zero-point terms. A learned potential proposed the structures, r²SCAN+rVV10 converged them, and any other method is a single point on those. This sort of step hasn't been checked against measurements on surfaces. RPBE has no dispersion term, so can put a state that dispersion binds, as it does a large adsorbed molecule, far too high. The methods' agreement is therefore also counted without it. A search with twice the effort and another seed led DFT to a highest saddle or a product over 0.1 eV lower in 8 of 28 repeated cases (by up to 1.19 eV), and to another sort of outcome in 3. On bare oxides alone, it found a lower one in 4 of 7. Products in which the halogen has also taken the site of one of the surface's O weren't sought, so the series leave out the few that turned up. "], "members": [{"member": "bare MgO(100)", "note": "O* + MoF₆ → O–MoF₅* + F*. In its product 3 of the slab's own bonds to O have also parted. The gap all but closes on the way. Its own record lists a doubt.", "r²SCAN+rVV10": -1.06, "HSE06-D3(BJ)": -0.87, "rev-vdW-DF2": -0.73, "RPBE": 0.2}, {"member": "bare amorphous Al₂O₃", "note": "O* + MoF₆ → O–MoF₅* + F*. It's to the lowest product that was found, and not the path's own. In that product the ligand is mainly on another metal atom than the reacting one. Its own record lists a doubt.", "r²SCAN+rVV10": -3.46, "HSE06-D3(BJ)": -3.32, "rev-vdW-DF2": -2.98, "RPBE": -1.9}, {"member": "bare amorphous HfO₂", "note": "O* + MoF₆ → O–MoF₅* + F*. HSE06-D3(BJ) is less sure here. It's to the lowest product that was found, and not the path's own. Its own record lists a doubt.", "r²SCAN+rVV10": -3.57, "HSE06-D3(BJ)": -3.59, "rev-vdW-DF2": -3.02, "RPBE": -1.81}, {"member": "bare anatase TiO₂(101)", "note": "O* + MoF₆ → O–MoF₅* + F*. HSE06-D3(BJ) is less sure here. Its own record lists a doubt.", "r²SCAN+rVV10": -2.13, "HSE06-D3(BJ)": -2.27, "rev-vdW-DF2": -1.69, "RPBE": -0.63}, {"member": "bare bixbyite In₂O₃(111)", "note": "O* + MoF₆ → O–MoF₅* + F*. The ligand lands beside the reacting atom. In its lowest product the halogen has also taken the site of an O, so its value isn't this step's alone."}, {"member": "bare bixbyite Y₂O₃(111)", "note": "O* + MoF₆ → O–MoF₅* + F*. The gap all but closes on the way. In its lowest product a second ligand has largely left too, so its value isn't this step's."}, {"member": "bare monoclinic HfO₂(-111)", "note": "O* + MoF₆ → O–MoF₅* + F*. In its lowest product the halogen has also taken the site of an O, so its value isn't this step's alone."}, {"member": "bare rutile SnO₂(110)", "note": "O* + MoF₆ → O–MoF₅* + F*. HSE06-D3(BJ) is less sure here. It's to the lowest product that was found, and not the path's own. Its own record lists a doubt.", "r²SCAN+rVV10": -2.45, "HSE06-D3(BJ)": -2.47, "rev-vdW-DF2": -1.85, "RPBE": -0.78, "ωB97M-V": -2.54}, {"member": "bare rutile TiO₂(110)", "note": "O* + MoF₆ → O–MoF₅* + F*. The gap all but closes on the way. HSE06-D3(BJ) is less sure here. It's to the lowest product that was found, and not the path's own. Its own record lists a doubt.", "r²SCAN+rVV10": -2.12, "HSE06-D3(BJ)": -2.26, "rev-vdW-DF2": -1.76, "RPBE": -0.66}, {"member": "bare wurtzite ZnO(10-10)", "note": "O* + MoF₆ → O–MoF₅* + F*. Its own record lists a doubt.", "r²SCAN+rVV10": -2.08, "HSE06-D3(BJ)": -1.98, "rev-vdW-DF2": -1.63, "RPBE": -0.8}, {"member": "bare α-Al₂O₃(0001)", "note": "O* + MoF₆ → O–MoF₅* + F*. Other bonds changed too, so its value isn't this step's."}, {"member": "bare α-MoO₃(010)", "note": "O* + MoF₆ → O–MoF₅* + F*. HSE06-D3(BJ) is less sure here. Its own record lists a doubt.", "r²SCAN+rVV10": 0.22, "HSE06-D3(BJ)": 0.47, "rev-vdW-DF2": 0.48, "RPBE": 1.56, "ωB97M-V": 0.49}, {"member": "bare β-Ga₂O₃(010)", "note": "O* + MoF₆ → O–MoF₅* + F*. It's on the prepared surface, which can rebuild to a lower form. In its lowest product the halogen has also taken the site of an O, so its value isn't this step's alone."}], "agreement": {"margin": 0.03, "all methods but RPBE": {"on_each_member's_sign": {"agree": 8, "disagree": 0}, "on_each_pair's_order": {"agree": 27, "disagree": 0, "too_close_to_tell": 1}}, "all methods": {"on_each_member's_sign": {"agree": 7, "disagree": 1}, "on_each_pair's_order": {"agree": 23, "disagree": 3, "too_close_to_tell": 2}}, "HSE06-D3(BJ) against r²SCAN+rVV10": {"on_each_member's_sign": {"agree": 8, "disagree": 0}, "on_each_pair's_order": {"agree": 27, "disagree": 0, "too_close_to_tell": 1}, "mean_difference": 0.045, "mean_absolute_difference_as_percent_of_the_mean_size": 5.9, "mean_absolute_difference_in_changes_between_members_as_percent_of_their_mean_size": 12.6}, "rev-vdW-DF2 against r²SCAN+rVV10": {"on_each_member's_sign": {"agree": 8, "disagree": 0}, "on_each_pair's_order": {"agree": 27, "disagree": 0, "too_close_to_tell": 1}, "mean_difference": 0.434, "mean_absolute_difference_as_percent_of_the_mean_size": 20.3, "mean_absolute_difference_in_changes_between_members_as_percent_of_their_mean_size": 9.7}, "ωB97M-V against r²SCAN+rVV10": {"on_each_member's_sign": {"agree": 2, "disagree": 0}, "on_each_pair's_order": {"agree": 1, "disagree": 0}, "mean_difference": 0.09, "mean_absolute_difference_as_percent_of_the_mean_size": 13.5, "mean_absolute_difference_in_changes_between_members_as_percent_of_their_mean_size": 13.5}, "RPBE against r²SCAN+rVV10": {"on_each_member's_sign": {"agree": 7, "disagree": 1}, "on_each_pair's_order": {"agree": 23, "disagree": 3, "too_close_to_tell": 2}, "mean_difference": 1.48, "mean_absolute_difference_as_percent_of_the_mean_size": 69.2, "mean_absolute_difference_in_changes_between_members_as_percent_of_their_mean_size": 15.5}}}]}